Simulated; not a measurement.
{"material": "Fm-3m SrTe(100) on F-43m AlAs(110)", "family": "junctions of semiconductors and insulators", "design": {"substrate": "AlAs", "film": "SrTe", "fit": 1}, "method": "One abrupt interface between two stoichiometric slabs in vacuum, at 0 K, with the film strained to the substrate. Indices are on the axes of each space group's standard setting. Each crystal was relaxed beforehand in r²SCAN+rVV10 in VASP. The learned potential PET-MAD ranked its faces and endings, and with D3 chose the arrangement, and but for magnetic metals and some other magnets set the film's thinning and inner displacements and each slab's far face, which DFT holds as they are. r²SCAN+rVV10 in our DFT code (PAW, 480 eV, dipole correction) relaxed up to 6 Å on each side of the interface, and the same atoms of each slab alone, for up to three pairs of endings. The values are those of the pair with the highest work of separation less the cost of its two cuts, which is the potential's less what the bare slabs gain in DFT. Band edges are those of the unstrained bulk crystals in HSE06, plus any spin–orbit shift from r²SCAN in VASP, lined up by the atoms' potentials in each slab's middle, and followed to the interface along any field there.", "check_against_measurements": {"summary": "The valence offsets were compared with published measurements on 103 pairs, whatever face was measured, and the conduction offsets on 40, many of them derived from measured gaps. They were 0.91 and 0.93 eV off (root mean square). Half of the valence offsets were within 0.38 eV, but 19 missed by over 1 eV, and the worst by 3.9 eV. Sorted afterwards, those with a face that is said to be made neutral by a partly filled plane, or with a warning of a field, did no better than predicting no change, and those with a gap of over 6 eV were about 1.2 eV off. The work and the dipole are unchecked. About a fifth of the library was added after this comparison: most of its magnets, ordered alloys and semimetals, every crystal of over 24 atoms, and those with Pr, Nd or a noble gas.", "properties": {"valence offset": {"bar": "missed, with a mean error in a change of 0.92 eV, against a bar of 0.35 and 1.76 for predicting no change", "least_change_taken_as_resolved": "0.95 eV"}, "conduction offset": {"bar": "missed, with a mean error in a change of 0.70 eV, against a bar of 0.35 and 1.42 for predicting no change", "least_change_taken_as_resolved": "0.95 eV"}}}, "known_limit": "Our DFT code often warns that a k-mesh, which is shifted off Γ, lacks the crystal's symmetry. For 107 bulk crystals with that warning, the HSE06 gaps were within 0.1 eV of VASP's. Its effect on the slabs is untested.", "warnings": ["Nothing tests how far the two crystals would react in time, or whether this interface could be grown. Other faces, endings or oxygen contents can give very different values."], "substrate": {"formula": "AlAs", "space_group": "F-43m", "lattice_lengths_A": [5.667, 5.667, 5.667], "face": "(110)", "cells_in_the_ending": 1, "outer_planes_before_relaxing": "AlAs, AlAs at 2.0 Å", "on_the_relaxed_bare_face": "each element's outermost atom lies at a depth of 0.0 Å for As and 0.7 Å for Al", "hse06_gap_eV": 1.98, "r2scan_rvv10_gap_without_spin_orbit_coupling_eV": 1.76, "spin_orbit_coupling_included": true, "bare_ionisation_energy_eV": 5.74, "bare_electron_affinity_eV": 3.76}, "film": {"formula": "SrTe", "space_group": "Fm-3m", "lattice_lengths_A": [6.679, 6.679, 6.679], "face": "(100)", "cells_in_the_ending": 1, "outer_planes_before_relaxing": "SrTe, SrTe at 3.3 Å", "on_the_relaxed_bare_face": "each element's outermost atom lies at a depth of 0.0 Å for Te and 0.1 Å for Sr", "note": "The lattice lengths are the unstrained crystal's, and the bare levels the strained film's.", "hse06_gap_eV": 2.2, "r2scan_rvv10_gap_without_spin_orbit_coupling_eV": 2.1, "spin_orbit_coupling_included": true, "bare_ionisation_energy_eV": 4.64, "bare_electron_affinity_eV": 2.44}, "fit": "6 cells of SrTe(100) on 6 of AlAs(110), with [011] along [1-1-1], in 136.3 Å² and 180 atoms; the film is strained by +3.9% and −2.0% in the plane and −0.1% along its normal", "values": {"valence_offset_eV": 0.08, "conduction_offset_eV": 0.3, "work_of_separation_J_per_m2": 0.34, "shortest_distance_across_A": 2.8, "interface_dipole_eV": -1.02, "alignment": "between types I and II, as the two valence edges are nearly level"}, "standard_errors": {}, "definitions": {"valence_offset_eV": "The film's valence edge less the substrate's.", "conduction_offset_eV": "The film's conduction edge less the substrate's.", "work_of_separation_J_per_m2": "The energy to part the interface into two relaxed slabs, with the film still strained.", "shortest_distance_across_A": "The shortest distance between an atom of the substrate and one of the film.", "interface_dipole_eV": "How far joining raises the film's levels against the substrate's, from where a common vacuum level puts them."}, "search": ["the learned potential PET-MAD, with D3's dispersion, relaxed 32 placings, and has a work of separation of 0.31 J/m² for this one", "AlAs ends, before relaxing and in one cell of its face, in AlAs, AlAs at 2.0 Å", "SrTe ends, before relaxing and in one cell of its face, in SrTe, SrTe at 3.3 Å"], "other_endings": [], "bonding": "shortest distance across 2.80 Å (Te–Al, the film's atom first); contacts within 1.17 times their covalent radii and 0.7 Å of both atoms' shortest: Te–Al 1.5 per nm² at 2.80–2.83 Å, Sr–As 2.9 per nm² at 3.24–3.45 Å", "structure": {"cell_A": [[8.015, 5.667, 0.0], [-8.015, 11.334, 0.0], [0.0, 0.0, 50.4]], "symbols": "Al As Al As Al As Al As Al As Al As Al As Al As Al As Al As Al As Al As Al As Al As Al As Al As Al As Al As Al As Al As Al As Al As Al As Al As Al As Al As Al As Al As Al As Al As Al As Al As Al As Al As Al As Al As Al As Al As Al As Al As Al As Al As Al As Al As Al As Al As Al As Al As Al As Al As Al As Al As Al As Al As Sr Te Sr Te Sr Te Sr Te Sr Te Sr Te Sr Te Sr Te Sr Te Sr Te Sr Te Sr Te Sr Te Sr Te Sr Te Sr Te Sr Te Sr Te Sr Te Sr Te Sr Te Sr Te Sr Te Sr Te Sr Te Sr Te Sr Te Sr Te Sr Te Sr Te Sr Te Sr Te Sr Te Sr Te Sr Te Sr Te", "substrate_atoms": 108, "positions_from_the_learned_potential_A": [[4.0, 10.91, 7.83], [-2.01, 9.75, 7.15], [-2.0, 8.52, 9.28], [-4.01, 7.09, 9.39], [4.01, 11.32, 11.39], [-2.0, 9.89, 11.35], [-2.0, 8.5, 13.37], [-4.01, 7.08, 13.37], [-4.01, 5.67, 15.38], [-2.0, 9.92, 15.38], [-2.0, 8.5, 17.38], [-4.01, 7.08, 17.38], [-3.99, 5.66, 19.34], [-2.02, 9.9, 19.42], [-2.0, 8.54, 21.48], [-4.0, 7.11, 21.34], [3.98, 10.88, 22.79], [-1.97, 9.83, 23.58], [-4.01, 10.91, 7.83], [-2.01, 15.41, 7.15], [-2.0, 14.18, 9.28], [-4.01, 12.76, 9.39], [-4.01, 11.32, 11.39], [-2.0, 15.56, 11.35], [-2.0, 14.17, 13.37], [-4.01, 12.75, 13.37], [-4.01, 11.33, 15.38], [-2.0, 15.58, 15.38], [-2.0, 14.17, 17.38], [-4.01, 12.75, 17.38], [-4.01, 11.35, 19.43], [-2.01, 15.56, 19.41], [-2.08, 14.18, 21.47], [-4.03, 12.69, 21.54], [-4.12, 11.07, 23.47], [-2.07, 15.48, 23.53], [-0.0, 16.57, 7.83], [2.0, 4.08, 7.15], [2.0, 2.85, 9.28], [-0.0, 1.43, 9.39], [0.0, 16.99, 11.39], [2.0, 4.22, 11.35], [2.0, 2.83, 13.37], [0.0, 1.42, 13.37], [0.0, 0.0, 15.38], [2.0, 4.25, 15.38], [2.0, 2.83, 17.38], [0.0, 1.42, 17.38], [8.01, 5.66, 19.36], [2.01, 4.23, 19.4], [2.08, 2.88, 21.47], [0.05, 1.44, 21.39], [-0.03, 16.49, 22.81], [2.1, 4.21, 23.55], [-0.0, 5.24, 7.83], [2.0, 9.75, 7.15], [2.0, 8.52, 9.28], [-0.0, 7.09, 9.39], [0.0, 5.65, 11.39], [2.0, 9.89, 11.35], [2.0, 8.5, 13.37], [-0.0, 7.08, 13.37], [-0.0, 5.67, 15.38], [2.0, 9.92, 15.38], [2.0, 8.5, 17.38], [0.0, 7.08, 17.38], [0.0, 5.65, 19.35], [2.0, 9.93, 19.35], [2.02, 8.52, 21.35], [-0.0, 7.1, 21.36], [0.03, 5.26, 22.92], [1.99, 9.71, 23.46], [-0.0, 10.91, 7.83], [-6.01, 9.75, 7.15], [-6.01, 8.52, 9.28], [-0.0, 12.76, 9.39], [0.0, 11.32, 11.39], [-6.01, 9.89, 11.35], [-6.01, 8.5, 13.37], [-0.0, 12.75, 13.37], [-0.0, 11.33, 15.38], [-6.01, 9.92, 15.38], [-6.01, 8.5, 17.38], [0.0, 12.75, 17.38], [-0.02, 11.32, 19.33], [-6.01, 9.93, 19.38], [1.98, 14.15, 21.35], [-0.04, 12.79, 21.3], [0.02, 10.95, 22.82], [-6.08, 9.6, 23.5], [4.0, 5.24, 7.83], [-2.01, 4.08, 7.15], [-2.0, 2.85, 9.28], [4.01, 7.09, 9.39], [4.01, 5.65, 11.39], [-2.0, 4.22, 11.35], [6.01, 8.5, 13.37], [4.01, 7.08, 13.37], [4.01, 5.67, 15.38], [-2.0, 4.25, 15.38], [-2.0, 2.83, 17.38], [4.01, 7.08, 17.38], [4.01, 5.65, 19.38], [-1.99, 4.23, 19.4], [6.02, 8.47, 21.43], [4.01, 7.11, 21.37], [4.06, 5.67, 23.34], [-2.01, 4.11, 23.52], [-2.23, 7.56, 43.12], [-5.57, 8.04, 43.25], [-5.57, 8.04, 39.92], [-2.23, 7.56, 39.87], [-2.24, 7.56, 36.58], [-5.58, 8.03, 36.58], [-5.58, 8.03, 33.24], [-2.24, 7.56, 33.24], [-2.25, 7.53, 29.9], [-5.55, 8.12, 29.92], [-5.62, 8.05, 26.53], [-2.28, 7.5, 26.65], [0.44, 3.78, 43.12], [-2.9, 4.26, 43.25], [-2.89, 4.26, 39.92], [0.44, 3.78, 39.87], [0.44, 3.78, 36.58], [-2.9, 4.25, 36.58], [-2.9, 4.25, 33.24], [0.44, 3.78, 33.24], [0.43, 3.78, 29.94], [-2.92, 4.19, 29.96], [-2.88, 4.28, 26.6], [0.38, 3.73, 26.77], [-4.9, 11.34, 43.12], [-0.23, 0.48, 43.25], [-0.22, 0.48, 39.92], [-4.9, 11.34, 39.87], [-4.91, 11.34, 36.58], [-0.23, 0.48, 36.58], [-0.23, 0.48, 33.24], [-4.91, 11.34, 33.24], [-4.87, 11.38, 29.85], [-0.24, 0.46, 29.86], [-0.26, 0.41, 26.53], [-4.73, 11.52, 26.25], [1.78, 10.4, 43.12], [-1.56, 10.87, 43.25], [-1.56, 10.87, 39.92], [1.78, 10.4, 39.87], [1.77, 10.39, 36.58], [-1.57, 10.87, 36.58], [-1.57, 10.87, 33.24], [1.77, 10.39, 33.24], [1.78, 10.44, 29.99], [-1.6, 10.84, 29.96], [-1.45, 10.81, 26.62], [1.8, 10.45, 26.85], [4.45, 6.62, 43.12], [1.11, 7.09, 43.25], [1.11, 7.09, 39.92], [4.45, 6.62, 39.87], [4.44, 6.62, 36.58], [1.1, 7.09, 36.58], [1.1, 7.09, 33.24], [4.44, 6.62, 33.24], [4.43, 6.6, 29.9], [1.14, 7.1, 29.92], [1.02, 7.15, 26.62], [4.33, 6.69, 25.99], [-0.89, 14.17, 43.12], [3.78, 3.31, 43.25], [3.78, 3.31, 39.92], [-0.9, 14.17, 39.87], [-0.9, 14.17, 36.58], [3.78, 3.31, 36.58], [3.78, 3.31, 33.24], [-0.9, 14.17, 33.24], [-0.89, 14.15, 29.93], [3.78, 3.34, 29.85], [3.77, 3.4, 26.36], [-0.85, 14.12, 26.74]], "relaxed_positions_A": [[4.0, 10.91, 7.83], [-2.01, 9.75, 7.15], [-2.0, 8.52, 9.28], [-4.01, 7.09, 9.39], [4.01, 11.32, 11.39], [-2.0, 9.89, 11.35], [-2.0, 8.5, 13.37], [-4.01, 7.08, 13.37], [-4.01, 5.67, 15.38], [-2.0, 9.92, 15.38], [-2.0, 8.5, 17.38], [-4.01, 7.08, 17.38], [-3.99, 5.66, 19.35], [-2.02, 9.89, 19.41], [-1.99, 8.55, 21.49], [-4.0, 7.12, 21.34], [3.98, 10.9, 22.81], [-1.97, 9.84, 23.58], [-4.01, 10.91, 7.83], [-2.01, 15.41, 7.15], [-2.0, 14.18, 9.28], [-4.01, 12.76, 9.39], [-4.01, 11.32, 11.39], [-2.0, 15.56, 11.35], [-2.0, 14.17, 13.37], [-4.01, 12.75, 13.37], [-4.01, 11.33, 15.38], [-2.0, 15.58, 15.38], [-2.0, 14.17, 17.38], [-4.01, 12.75, 17.38], [-4.01, 11.36, 19.44], [-2.01, 15.55, 19.4], [-2.07, 14.18, 21.47], [-4.03, 12.68, 21.54], [-4.11, 11.07, 23.49], [-2.05, 15.48, 23.54], [-0.0, 16.57, 7.83], [2.0, 4.08, 7.15], [2.0, 2.85, 9.28], [-0.0, 1.43, 9.39], [0.0, 16.99, 11.39], [2.0, 4.22, 11.35], [2.0, 2.83, 13.37], [0.0, 1.42, 13.37], [0.0, 0.0, 15.38], [2.0, 4.25, 15.38], [2.0, 2.83, 17.38], [0.0, 1.42, 17.38], [8.01, 5.66, 19.37], [2.01, 4.23, 19.4], [2.08, 2.88, 21.47], [0.05, 1.44, 21.39], [-0.02, 16.49, 22.83], [2.09, 4.19, 23.55], [-0.0, 5.24, 7.83], [2.0, 9.75, 7.15], [2.0, 8.52, 9.28], [-0.0, 7.09, 9.39], [0.0, 5.65, 11.39], [2.0, 9.89, 11.35], [2.0, 8.5, 13.37], [0.0, 7.08, 13.37], [0.0, 5.67, 15.38], [2.0, 9.92, 15.38], [2.0, 8.5, 17.38], [0.0, 7.08, 17.38], [0.01, 5.66, 19.37], [2.0, 9.93, 19.35], [2.03, 8.51, 21.35], [0.0, 7.1, 21.38], [0.03, 5.27, 22.97], [2.0, 9.72, 23.47], [-0.0, 10.91, 7.83], [-6.01, 9.75, 7.15], [-6.01, 8.52, 9.28], [-0.0, 12.76, 9.39], [0.0, 11.32, 11.39], [-6.01, 9.89, 11.35], [-6.01, 8.5, 13.37], [0.0, 12.75, 13.37], [0.0, 11.33, 15.38], [-6.01, 9.92, 15.38], [-6.01, 8.5, 17.38], [0.0, 12.75, 17.38], [-0.03, 11.31, 19.34], [-6.01, 9.93, 19.37], [1.98, 14.15, 21.36], [-0.04, 12.78, 21.3], [0.02, 10.95, 22.85], [-6.08, 9.61, 23.5], [4.0, 5.24, 7.83], [-2.01, 4.08, 7.15], [-2.0, 2.85, 9.28], [4.01, 7.09, 9.39], [4.01, 5.65, 11.39], [-2.0, 4.22, 11.35], [6.01, 8.5, 13.37], [4.01, 7.08, 13.37], [4.01, 5.67, 15.38], [-2.0, 4.25, 15.38], [-2.0, 2.83, 17.38], [4.01, 7.08, 17.38], [4.01, 5.65, 19.39], [-1.99, 4.23, 19.4], [6.01, 8.48, 21.43], [4.01, 7.1, 21.37], [4.06, 5.66, 23.35], [-2.01, 4.11, 23.51], [-2.23, 7.57, 43.14], [-5.57, 8.04, 43.27], [-5.57, 8.04, 39.94], [-2.23, 7.57, 39.89], [-2.23, 7.56, 36.6], [-5.57, 8.04, 36.6], [-5.57, 8.04, 33.26], [-2.23, 7.56, 33.26], [-2.25, 7.53, 29.93], [-5.55, 8.11, 29.92], [-5.62, 8.04, 26.55], [-2.29, 7.51, 26.64], [0.44, 3.79, 43.14], [-2.9, 4.26, 43.27], [-2.89, 4.26, 39.94], [0.44, 3.79, 39.89], [0.44, 3.79, 36.6], [-2.9, 4.26, 36.6], [-2.9, 4.26, 33.26], [0.44, 3.79, 33.26], [0.43, 3.79, 29.96], [-2.92, 4.19, 29.96], [-2.88, 4.29, 26.63], [0.38, 3.74, 26.77], [-4.9, 11.34, 43.14], [-0.23, 0.48, 43.27], [-0.22, 0.48, 39.94], [-4.9, 11.34, 39.89], [-4.91, 11.34, 36.6], [-0.23, 0.48, 36.6], [-0.23, 0.48, 33.26], [-4.91, 11.34, 33.26], [-4.88, 11.38, 29.91], [-0.24, 0.47, 29.86], [-0.26, 0.43, 26.56], [-4.73, 11.52, 26.21], [1.78, 10.4, 43.14], [-1.56, 10.87, 43.27], [-1.56, 10.87, 39.94], [1.78, 10.4, 39.89], [1.77, 10.4, 36.6], [-1.57, 10.87, 36.6], [-1.57, 10.87, 33.26], [1.77, 10.4, 33.26], [1.77, 10.44, 30.01], [-1.6, 10.84, 29.96], [-1.47, 10.83, 26.67], [1.79, 10.45, 26.84], [4.45, 6.62, 43.14], [1.11, 7.09, 43.27], [1.11, 7.09, 39.94], [4.45, 6.62, 39.89], [4.44, 6.62, 36.6], [1.1, 7.09, 36.6], [1.1, 7.09, 33.26], [4.44, 6.62, 33.26], [4.43, 6.6, 29.95], [1.14, 7.1, 29.92], [1.01, 7.15, 26.65], [4.32, 6.68, 25.95], [-0.89, 14.18, 43.14], [3.78, 3.32, 43.27], [3.79, 3.32, 39.94], [-0.89, 14.18, 39.89], [-0.9, 14.18, 36.6], [3.78, 3.31, 36.6], [3.78, 3.31, 33.26], [-0.9, 14.18, 33.26], [-0.89, 14.15, 29.95], [3.78, 3.34, 29.85], [3.78, 3.4, 26.41], [-0.86, 14.13, 26.74]], "largest_force_eV_per_A": 0.041}, "run_times": ["structure search with the learned potential PET-MAD and D3 (180 atoms): 288 s on 16 vCPUs (AMD EPYC).", "r²SCAN+rVV10 potentials and edges of a bulk crystal in our DFT code, 2 runs (2 atoms): 4 to 7 s each on 16 vCPUs (AMD EPYC).", "HSE06 band edges of a bulk crystal in our DFT code, 2 runs (2 atoms): 6 to 7 s each on 16 vCPUs (AMD EPYC).", "r²SCAN+rVV10 relaxation of a slab in our DFT code, 3 runs (72 to 180 atoms): 111 to 1,036 s each on 16 vCPUs (Intel Xeon).", "r²SCAN+rVV10 single point of a slab in our DFT code, 3 runs (72 to 180 atoms): 96 to 356 s each on 16 vCPUs (Intel Xeon)."]}